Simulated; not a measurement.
{"material": "Cmm2 V₂MoO₈(010) on Pnma Sb₂S₃(100)", "family": "junctions of semiconductors and insulators", "design": {"substrate": "Sb2S3", "film": "V2MoO8", "fit": 1}, "method": "One abrupt interface between two stoichiometric slabs in vacuum, at 0 K, with the film strained to the substrate. The bulk runs that line the slabs up are on that build too, but HSE06's edges are from an earlier one, and keep the places that they have there against the middle of r²SCAN+rVV10's gap. Indices are on the axes of each space group's standard setting. Each crystal was relaxed beforehand in r²SCAN+rVV10 in VASP. The learned potential PET-MAD ranked its faces and endings, and with D3 chose the arrangement, and but for magnetic metals and some other magnets set the film's thinning and inner displacements and each slab's far face, which DFT at first holds as they are. On earlier builds of our DFT code (PAW, 480 eV, dipole correction), r²SCAN+rVV10 first relaxed up to 6 Å on each side of the interface, and the same atoms of each slab alone, for up to three pairs of endings. The reported pair is the one that then had the highest work of separation less the cost of its two cuts, which is the potential's less what the bare slabs gain in DFT. Our DFT code's own optimiser moved every atom of the film, in the joined cell and alone, and the substrate's outer layers in the joined cell. The bare substrate stayed as it was. Band edges are those of the unstrained bulk crystals in HSE06, plus any spin–orbit shift, lined up by the atoms' potentials in each slab's middle, and followed to the interface along any field there. The spin–orbit shifts of Sb₂S₃ and V₂MoO₈ are from r²SCAN in VASP.", "check_against_measurements": {"summary": "The valence offsets were compared with published measurements on 103 pairs, whatever face was measured, and the conduction offsets on 40, many of them derived from measured gaps. They were 0.91 and 0.93 eV off (root mean square). Half of the valence offsets were within 0.38 eV, but 19 missed by over 1 eV, and the worst by 3.9 eV. Sorted afterwards, those with a face that is said to be made neutral by a partly filled plane, or with a warning of a field, did no better than predicting no change, and those with a gap of over 6 eV were about 1.2 eV off. The work and the dipole are unchecked. About a fifth of the library was added after this comparison: most of its magnets, ordered alloys and semimetals, every crystal of over 24 atoms, and those with Pr, Nd or a noble gas.", "properties": {"valence offset": {"bar": "missed, with a mean error in a change of 0.92 eV, against a bar of 0.35 and 1.76 for predicting no change", "least_change_taken_as_resolved": "0.95 eV"}, "conduction offset": {"bar": "missed, with a mean error in a change of 0.70 eV, against a bar of 0.35 and 1.42 for predicting no change", "least_change_taken_as_resolved": "0.95 eV"}}}, "known_limit": "Our DFT code often warns that a k-mesh, which is shifted off Γ, lacks the crystal's symmetry. For 107 bulk crystals with that warning, the HSE06 gaps were within 0.1 eV of VASP's. Its effect on the slabs is untested.", "warnings": ["Nothing tests how far the two crystals would react in time, or whether this interface could be grown. Other faces, endings or oxygen contents can give very different values."], "caution": "Some of these results are doubtful; see the notes after them.", "substrate": {"formula": "Sb2S3", "space_group": "Pnma", "lattice_lengths_A": [11.443, 3.839, 11.22], "face": "(100)", "cells_in_the_ending": 1, "outer_planes_before_relaxing": "S, SbS at 0.8 Å, SbS at 1.9 Å, SbS at 2.8 Å", "on_the_relaxed_bare_face": "each element's outermost atom lies at a depth of 0.0 Å for S and 0.7 Å for Sb", "hse06_gap_eV": 1.78, "r2scan_rvv10_gap_without_spin_orbit_coupling_eV": 1.47, "spin_orbit_coupling_included": true, "bare_ionisation_energy_eV": 5.78, "bare_electron_affinity_eV": 4.0}, "film": {"formula": "V2MoO8", "space_group": "Cmm2", "lattice_lengths_A": [3.654, 19.198, 3.999], "face": "(010)", "cells_in_the_ending": 1, "outer_planes_before_relaxing": "O, VO at 0.4 Å, O at 2.1 Å", "on_the_relaxed_bare_face": "each element's outermost atom lies at a depth of 0.0 Å for O, 0.4 Å for V and 4.0 Å for Mo", "note": "The lattice lengths are the unstrained crystal's, and the bare levels the strained film's.", "hse06_gap_eV": 1.95, "r2scan_rvv10_gap_without_spin_orbit_coupling_eV": 1.0, "spin_orbit_coupling_included": true, "bare_ionisation_energy_eV": 8.05, "bare_electron_affinity_eV": 6.1}, "fit": "3 cells of V₂MoO₈(010) on 1 of Sb₂S₃(100), with [001] along [010], in 43.1 Å² and 139 atoms; the film is strained by +2.4% and −4.0% in the plane, and started at +0.0% along its normal", "values": {"valence_offset_eV": -1.68, "conduction_offset_eV": -1.52, "work_of_separation_J_per_m2": null, "shortest_distance_across_A": 2.41, "interface_dipole_eV": 0.59, "alignment": "staggered (type II), with the lower conduction edge in V₂MoO₈ and the higher valence edge in Sb₂S₃"}, "standard_errors": {"valence_offset_eV": 0.2, "conduction_offset_eV": 0.2, "interface_dipole_eV": 0.2}, "definitions": {"valence_offset_eV": "The film's valence edge less the substrate's.", "conduction_offset_eV": "The film's conduction edge less the substrate's.", "work_of_separation_J_per_m2": "The energy to part the interface into two relaxed slabs, with the film still strained.", "shortest_distance_across_A": "The shortest distance between an atom of the substrate and one of the film.", "interface_dipole_eV": "How far joining raises the film's levels against the substrate's, from where a common vacuum level puts them.", "standard_errors": "Rough allowances for a field in a slab, charge in r²SCAN's bands or a semimetal's gap on the k-mesh. They aren't statistical, and leave out the method's own error."}, "search": ["Sb₂S₃ ends, before relaxing and in one cell of its face, in S, SbS at 0.8 Å, SbS at 1.9 Å, SbS at 2.8 Å", "V₂MoO₈ ends, before relaxing and in one cell of its face, in O, VO at 0.4 Å, O at 2.1 Å"], "other_endings": [], "bonding": "shortest distance across 2.41 Å (O–Sb, the film's atom first); contacts within 1.17 times their covalent radii and 0.7 Å of both atoms' shortest: V–S 2.3 per nm² at 2.44 Å", "structure": {"cell_A": [[3.839, 0.0, 0.0], [0.0, 11.22, 0.0], [0.0, 0.0, 64.0]], "symbols": "S Sb S S Sb Sb S S Sb S S Sb S S Sb Sb S S Sb S S Sb S S Sb Sb S S Sb S S Sb S S Sb Sb S S Sb S O V O O Mo O O O O V O O V O O Mo O O O O V O O V O O Mo O O O O V O O V O O Mo O O O O V O O V O O Mo O O O O V O O V O O Mo O O O O V O O V O O Mo O O O O V O O V O O Mo O O O O V O O V O O Mo O O O O V O", "substrate_atoms": 40, "positions_from_the_learned_potential_A": [[0.95, 2.08, 6.6], [2.87, 0.43, 7.29], [2.87, 4.95, 7.35], [0.96, 9.77, 8.42], [0.95, 3.83, 8.53], [2.87, 7.6, 9.28], [2.87, 1.31, 9.57], [0.95, 6.25, 10.32], [0.95, 10.8, 10.66], [2.87, 9.02, 11.33], [0.96, 3.47, 12.34], [2.88, 5.22, 12.99], [2.88, 0.68, 13.26], [0.96, 6.98, 14.11], [0.96, 1.95, 14.35], [2.88, 9.27, 15.01], [2.88, 4.24, 15.25], [0.96, 10.54, 16.1], [0.96, 6.0, 16.37], [2.88, 7.75, 17.03], [0.96, 2.14, 18.06], [2.88, 0.39, 18.71], [2.88, 4.93, 18.98], [0.96, 9.85, 19.83], [0.96, 3.66, 20.07], [2.88, 7.56, 20.73], [2.88, 1.37, 20.98], [0.96, 6.29, 21.82], [0.96, 10.83, 22.1], [2.88, 9.08, 22.75], [1.03, 3.36, 23.77], [2.98, 5.21, 24.48], [2.95, 0.55, 24.75], [1.01, 6.78, 25.59], [0.99, 1.93, 25.79], [3.01, 9.35, 26.38], [2.96, 4.05, 26.67], [1.08, 10.43, 27.59], [0.74, 5.72, 28.0], [2.87, 7.57, 28.33], [2.94, 6.09, 57.4], [3.2, 4.48, 57.04], [0.96, 8.01, 57.34], [3.08, 8.14, 55.3], [3.35, 8.35, 53.43], [1.23, 8.21, 53.43], [3.1, 6.34, 53.43], [3.08, 4.41, 51.57], [1.17, 8.0, 49.81], [3.42, 8.25, 49.83], [3.15, 6.21, 49.44], [3.15, 8.08, 47.84], [3.42, 6.38, 47.45], [1.16, 6.12, 47.46], [3.08, 6.28, 45.71], [3.35, 6.47, 43.84], [1.22, 6.25, 43.84], [3.1, 8.18, 43.84], [3.08, 6.28, 41.97], [1.17, 6.13, 40.21], [3.42, 6.38, 40.23], [3.15, 8.08, 39.85], [3.15, 6.21, 38.24], [3.42, 4.51, 37.85], [1.16, 7.99, 37.87], [3.08, 8.15, 36.11], [2.79, 8.32, 34.26], [1.08, 8.21, 34.22], [3.12, 6.36, 34.22], [3.1, 4.33, 32.42], [1.04, 8.08, 30.49], [3.28, 8.41, 30.63], [3.19, 5.01, 29.61], [2.94, 2.35, 57.4], [3.2, 0.74, 57.04], [0.96, 4.27, 57.34], [3.08, 4.4, 55.3], [3.35, 4.61, 53.43], [1.23, 4.47, 53.43], [3.1, 2.6, 53.43], [3.08, 0.67, 51.57], [1.17, 4.26, 49.81], [3.42, 4.51, 49.83], [3.15, 2.47, 49.44], [3.15, 4.34, 47.84], [3.42, 2.64, 47.45], [1.16, 2.38, 47.46], [3.08, 2.54, 45.71], [3.35, 2.73, 43.84], [1.22, 2.51, 43.84], [3.1, 4.44, 43.84], [3.08, 2.54, 41.97], [1.17, 2.39, 40.21], [3.42, 2.64, 40.23], [3.15, 4.34, 39.85], [3.15, 2.47, 38.24], [3.42, 0.77, 37.85], [1.16, 4.25, 37.87], [3.08, 4.41, 36.11], [3.36, 4.62, 34.23], [1.24, 4.48, 34.26], [3.15, 2.58, 34.31], [3.14, 0.79, 32.37], [1.2, 3.64, 30.82], [3.42, 3.76, 30.72], [3.11, 2.14, 29.91], [2.94, 9.83, 57.4], [3.2, 8.22, 57.04], [0.96, 0.53, 57.34], [3.08, 0.66, 55.3], [3.35, 0.87, 53.43], [1.23, 0.73, 53.43], [3.1, 10.08, 53.43], [3.08, 8.15, 51.57], [1.17, 0.52, 49.81], [3.42, 0.77, 49.83], [3.15, 9.95, 49.44], [3.15, 0.6, 47.84], [3.42, 10.12, 47.45], [1.16, 9.86, 47.46], [3.08, 10.02, 45.71], [3.35, 10.21, 43.84], [1.22, 9.99, 43.84], [3.1, 0.7, 43.84], [3.08, 10.02, 41.97], [1.17, 9.87, 40.21], [3.42, 10.12, 40.23], [3.15, 0.6, 39.85], [3.15, 9.95, 38.24], [3.42, 8.25, 37.85], [1.16, 0.51, 37.87], [3.08, 0.67, 36.11], [3.39, 0.85, 34.3], [1.26, 0.68, 34.23], [3.07, 10.06, 34.18], [2.98, 8.14, 32.31], [1.19, 0.5, 30.58], [3.42, 0.61, 30.7], [3.08, 10.04, 30.25]], "relaxed_positions_A": [[0.95, 2.08, 6.6], [2.87, 0.43, 7.29], [2.87, 4.95, 7.35], [0.96, 9.77, 8.42], [0.95, 3.83, 8.53], [2.87, 7.6, 9.28], [2.87, 1.31, 9.57], [0.95, 6.25, 10.32], [0.95, 10.8, 10.66], [2.87, 9.02, 11.33], [0.96, 3.47, 12.34], [2.88, 5.22, 12.99], [2.88, 0.68, 13.26], [0.96, 6.98, 14.11], [0.96, 1.95, 14.35], [2.88, 9.27, 15.01], [2.88, 4.24, 15.25], [0.96, 10.54, 16.1], [0.96, 6.0, 16.37], [2.88, 7.75, 17.03], [0.96, 2.14, 18.06], [2.88, 0.39, 18.71], [2.88, 4.93, 18.98], [0.96, 9.85, 19.83], [0.96, 3.66, 20.07], [2.88, 7.56, 20.73], [2.88, 1.37, 20.98], [0.96, 6.29, 21.82], [0.96, 10.83, 22.1], [2.88, 9.08, 22.75], [1.07, 3.42, 23.78], [3.06, 5.28, 24.44], [2.98, 0.63, 24.78], [1.05, 6.86, 25.58], [1.02, 2.05, 25.83], [3.02, 9.57, 26.38], [3.01, 4.16, 26.65], [1.1, 10.58, 27.65], [0.86, 5.86, 27.92], [2.93, 7.67, 28.36], [2.96, 6.28, 57.32], [3.23, 4.68, 56.94], [0.99, 8.19, 57.24], [3.11, 8.36, 55.19], [3.38, 8.61, 53.33], [1.25, 8.49, 53.34], [3.12, 6.6, 53.31], [3.12, 4.62, 51.48], [1.2, 8.33, 49.73], [3.45, 8.3, 49.73], [3.16, 6.47, 49.37], [3.16, 8.34, 47.77], [3.44, 6.43, 47.39], [1.2, 6.46, 47.4], [3.11, 6.47, 45.66], [3.36, 6.76, 43.78], [1.24, 6.64, 43.8], [3.1, 8.48, 43.84], [3.11, 6.53, 41.94], [1.19, 6.46, 40.19], [3.44, 6.42, 40.18], [3.15, 8.34, 39.82], [3.14, 6.49, 38.24], [3.43, 4.64, 37.82], [1.16, 8.34, 37.81], [3.05, 8.46, 36.08], [2.8, 8.57, 34.21], [1.08, 8.45, 34.2], [3.13, 6.58, 34.26], [3.14, 4.5, 32.44], [1.06, 8.18, 30.52], [3.3, 8.51, 30.63], [3.26, 4.98, 29.64], [2.96, 2.54, 57.32], [3.23, 0.93, 56.94], [0.99, 4.45, 57.25], [3.11, 4.61, 55.2], [3.38, 4.87, 53.34], [1.25, 4.75, 53.35], [3.12, 2.86, 53.31], [3.12, 0.89, 51.47], [1.2, 4.6, 49.74], [3.45, 4.58, 49.74], [3.16, 2.73, 49.36], [3.16, 4.6, 47.78], [3.45, 2.69, 47.43], [1.2, 2.72, 47.41], [3.11, 2.77, 45.67], [3.36, 3.02, 43.83], [1.24, 2.9, 43.81], [3.1, 4.74, 43.78], [3.11, 2.75, 41.94], [1.19, 2.74, 40.19], [3.43, 2.74, 40.23], [3.15, 4.6, 39.85], [3.16, 2.72, 38.21], [3.44, 0.92, 37.95], [1.19, 4.61, 37.89], [3.12, 4.69, 36.15], [3.38, 4.84, 34.19], [1.26, 4.7, 34.27], [3.14, 2.82, 34.49], [3.14, 1.14, 32.44], [1.22, 3.6, 30.93], [3.44, 3.76, 30.74], [3.15, 2.15, 29.87], [2.96, 10.02, 57.33], [3.23, 8.42, 56.94], [0.99, 0.71, 57.24], [3.11, 0.87, 55.19], [3.37, 1.13, 53.34], [1.25, 1.01, 53.35], [3.12, 10.34, 53.3], [3.12, 8.36, 51.47], [1.2, 0.85, 49.73], [3.45, 0.81, 49.74], [3.16, 10.21, 49.36], [3.16, 0.87, 47.78], [3.44, 10.17, 47.4], [1.2, 10.2, 47.41], [3.11, 10.25, 45.67], [3.36, 10.5, 43.79], [1.24, 10.38, 43.81], [3.1, 1.0, 43.79], [3.1, 10.21, 41.95], [1.19, 10.18, 40.21], [3.44, 10.14, 40.2], [3.16, 0.86, 39.84], [3.14, 10.2, 38.27], [3.41, 8.38, 37.84], [1.2, 0.87, 37.9], [3.11, 0.69, 36.16], [3.37, 1.09, 34.4], [1.25, 0.95, 34.31], [3.06, 10.3, 34.06], [2.99, 8.22, 32.32], [1.2, 0.56, 30.76], [3.43, 0.71, 30.81], [3.1, 10.15, 30.32]], "largest_force_eV_per_A": 0.018}, "notes_on_the_results": {"warnings": ["In r²SCAN's narrower gaps the two crystals' bands overlap, so charge that passes between them may make the offsets too small.", "The joined cell has rearranged, moving an atom of O in V₂MoO₈ by 1.6 Å, and another search could end elsewhere.", "The film is thin, and has vacuum above it, so one under an electrode could keep more polarisation. Where the cell is wide enough, it may have lost its field by splitting into columns that are polarised in opposite directions, in a pattern that depends on the cell and can differ between the joined cell and the film alone. The comparison with measurements had nearly rigid films, and doesn't test a freed one."], "why_null": "Values of work_of_separation_J_per_m2 that aren't known to be sound are left out."}, "run_times": ["structure search with the learned potential PET-MAD and D3 (139 atoms): 532 s on 16 vCPUs (AMD EPYC).", "r²SCAN+rVV10 potentials and edges of a bulk crystal in our DFT code, 2 runs (11 to 20 atoms): 6 to 14 s each on 16 vCPUs (AMD EPYC, Intel Xeon).", "HSE06 band edges of a bulk crystal in our DFT code, 2 runs (11 to 20 atoms): 18 to 19 s each on 16 vCPUs (AMD EPYC, Intel Xeon).", "r²SCAN+rVV10 relaxation of a slab in our DFT code, 3 runs (40 to 139 atoms): 41 to 1,212 s each on 16 vCPUs (Intel Xeon).", "r²SCAN+rVV10 single point of a slab in our DFT code, 3 runs (40 to 139 atoms): 17 to 167 s each on 16 vCPUs (AMD EPYC, Intel Xeon).", "r²SCAN+rVV10 single point of a slab in our DFT code, 2 runs (139 atoms): 144 to 380 s each on 16 vCPUs (AMD EPYC, Intel Xeon).", "r²SCAN+rVV10 single point of a slab in our DFT code, 3 runs (40 to 99 atoms): 42 to 142 s each on 8 vCPUs (AMD EPYC, Intel Xeon).", "potentials and band edges of a bulk crystal in our DFT code, in r²SCAN+rVV10, 2 runs (11 to 20 atoms): 7 to 11 s each on 16 vCPUs (Intel Xeon).", "r²SCAN+rVV10 relaxation of a slab in our DFT code, by its own optimiser, 2 runs (99 to 139 atoms): 69 to 268 s each on 32 vCPUs (AMD EPYC).", "HSE06 band edges of Sb₂S₃, at listed points and over the zone, in our DFT code (20 atoms): 21 s on 16 vCPUs (AMD EPYC).", "HSE06 band edges of V₂MoO₈, at listed points and over the zone, in our DFT code (11 atoms): 15 s on 16 vCPUs (AMD EPYC)."]}